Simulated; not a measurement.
{"film": "amorphous In–Ga–Zn oxide (In:Ga:Zn = 5:1:6)", "defect": "two H in an oxygen vacancy", "series": "Pairs of H in oxygen vacancies in amorphous In–Ga–Zn oxide (In:Ga:Zn = 5:1:6), from site to site", "method": "Plane-wave PAW DFT in our DFT code, at the one k-point (¼, ¼, ¼) and at the film's own fixed lattice. r²SCAN found the structures, with the middle of a smooth cutoff at 330 eV in the searches and then at 540 eV. HSE06, DD-PBE0 and HISS are single points at those structures, at 510 eV. DD-PBE0 has 1/ε∞ = 0.256 of exact exchange, by the film's calculated ε∞, and HISS is a double range-separated hybrid. An even number of electrons was relaxed without spin, and then tested for a lower magnetic state in r²SCAN, but in the hybrids only at saddles with a narrow gap. \"HSE06, relaxed\" is no single point, but has each structure converged again in HSE06. At each charge DFT relaxed starting structures about the site, and for a full shell that stayed there a learned potential proposed more. The lowest form at the site was taken, which needn't be the lowest in the cell. Where hops were searched, it then settled, step by step, into any lower minimum that it reaches with its electrons kept, either over less than 0.2 eV or, if that minimum is no hop away, by a way no higher than its lowest hop. Values are for the settled form unless they say otherwise. At charge 0 only forms with both H on metals were searched, and others may lie lower. At +2, which was searched less widely, the pair is H₂, or one H on metal with a hydroxyl near it. A hop moves an O or H by over 1.5 Å to another site, or changes what an H is bonded to. It keeps any trapped electrons at every minimum and saddle on its way, and in r²SCAN has a barrier back of at least 0.15 eV. Its barrier is r²SCAN's highest saddle over the start, with no zero-point energy or correction for images. Where it has several, those within 0.1 eV of that one were tested too, and some lower ones, as where its prefactor is large. Its rate adds the waiting time over any of them that lengthens the wait by a quarter or more in some method. An untested one may still be the slowest. A rate is along that one way, and counts no time in any minimum but the start. A hop's end may fall further. A single hop may be undone, so these aren't the activation energies of diffusion. Climbing-image nudged elastic bands (NEBs) ran towards the likeliest neighbouring minima. A saddle was sought at each hump, and any that converged was relaxed down both sides, until saddles, or NEBs with no hump, joined the two ends, or a few rounds had run. The lowest hops found are given, with each sort of end in turn. Rates are from harmonic transition-state theory with quantum modes and no thermal expansion, times Skodje and Truhlar's tunnelling factor for a parabolic barrier. A prefactor is one saddle's rate divided by exp(−barrier/kT), so it includes the zero-point energy, which the barrier leaves out. Every method's rate has r²SCAN's prefactor, in which any other mode within 15 cm⁻¹ of zero counts as 15. The modes are the whole cell's, at the lower cutoff. Structures and charges are r²SCAN's. In, Ga and Zn count as bonded to O within 2.65, 2.35 and 2.5 Å, and to H within 2.45, 2.2 and 2.25. A bond to O is broken or made if it passes that by 0.15 Å on both sides. Coordinates are in Å from the O, the vacant site, the H or the middle of two H.", "film's_making": "The film is modelled by 7 cubic, periodic and stoichiometric cells of 162 atoms, with no surface and no hydrogen of their own. A learned potential cooled each from a melt, at 10 K/ps from 1,900 to 700 K, at no pressure. 1 more of this film's cells was dropped for beginning to crystallise. r²SCAN relaxed the cells to zero pressure, though a cube keeps a shear stress of about 1 GPa, and aged them: it put a vacancy (neutral, and +2) or a proton at each O, or a hydride beside each metal atom, relaxed, undid that and relaxed again, and kept any form that was over 0.04 eV lower with no O–O or metal–metal bond. A wider search can still find lower ones. A sputtered or ALD film isn't made so, and its structure may differ.", "known_errors": "At 34 sites r²SCAN's search was repeated with twice the effort and another seed. Of their 50 lowest barriers, 37 stayed within 0.05 eV. The rest moved by a median of 24%, and three several-fold, mostly as the defect began in another form. At the full cutoff and with opposite finite differences, 12 hops' r²SCAN prefactors moved by 0.08 of a decade (root mean square; 20%), but the harmonic approximation itself wasn't tested. Converged again in cells eight times as large, in r²SCAN at the lower cutoff, 61 barriers moved by 0.10 eV (root mean square; 12% of their mean), and most where the defect rearranges the film widely. Nine more had saddles whose filled level lay over r²SCAN's conduction edge or within 0.3 eV of it, and at least four of those ionised. Even with their electrons kept at the defect, the nine fell by 25% on average (17% in HSE06 at those structures), and two by over 75%. At the same structures, 31 r²SCAN barriers differed in VASP by 0.05 eV (root mean square; 6%). Against the RPA at the same structures, 36 barriers of defects with H were on average 12% lower in r²SCAN, and 7 to 8% in HSE06 and DD-PBE0, while HISS's scattered by 12%. For 24 of bare vacancies, the root mean square difference was 5% in HSE06 and DD-PBE0, 10% in r²SCAN and 14% in HISS.", "lab_check": "We found no measured barrier or rate that is known to be this defect's, so these values are unchecked. Models of films' anneals and transistors' drift that were built on like calculations have missed their tests against measurements.", "cell": {"atoms": "In30 Ga6 Zn36 O90", "side_Å": 12.78, "film's_density_g/cm³": 6.14}, "site": "cell 5, site 76 (Zn4), an O that was chosen at random, apart from its cell's others", "charges": [{"charge": "0", "start": {"vacant_O_site_in_the_perfect_film": {"its_metals_(and_how_many_O_each_has)": "Zn at 1.91 Å (4 O), Zn at 1.93 Å (4 O), Zn at 1.94 Å (4 O), Zn at 1.98 Å (4 O)", "Bader_charge_e": -1.28, "electron's_potential_energy_over_the_mean_at_O_eV": -0.13}, "hydrogen_is": "two H on metals", "hydrogen": [{"nearest_O_Å": 2.429, "its_metals": "Zn at 1.66 Å (3 O), In at 1.86 Å (5 O), Zn at 2.08 Å (3 O)", "other_H_Å": 3.484, "Bader_charge_e": -0.45}, {"nearest_O_Å": 2.743, "its_metals": "Zn at 1.73 Å (3 O), Zn at 1.74 Å (3 O), Zn at 1.95 Å (3 O)", "other_H_Å": 3.484, "Bader_charge_e": -0.48}]}, "search": "61 relaxations at neighbouring places, 25 NEBs and 31 saddles", "ionising": "It can give electrons to the conduction band, as it becomes one H on metal and a hydroxyl. In r²SCAN the lowest such way found has its top 1.72 eV over the start. That is only an upper bound, and has no rate, since the band lies well over its true edge at this k-point.", "hops": [{"hop": "from two H on metals to one H on metal and a hydroxyl", "saddles_on_the_way": 1, "H_moves_Å": [1.85, 0.16], "film's_change": {"furthest_move": "Zn by 0.77 Å", "move_over_0.5_Å": "2 Zn and 3 O", "bonds_broken": "2 In–O and 1 Zn–O", "bonds_made": "4 Zn–O"}, "saddle": {"its_unstable_mode_moves_most": "H", "hydrogen": [{"nearest_O_Å": 1.437, "next_O_Å": 2.53, "between_those_O_Å": 3.02, "nearest_O's_metals": "Zn at 1.96 Å (3 O), Zn at 2.09 Å (5 O), In at 2.29 Å (6 O), In at 2.60 Å (5 O)", "its_metals": "In at 1.87 Å (5 O), Zn at 2.13 Å (4 O)", "other_H_Å": 3.049, "Bader_charge_e": -0.07}, {"nearest_O_Å": 2.759, "its_metals": "Zn at 1.70 Å (3 O), Zn at 1.71 Å (3 O), Zn at 2.14 Å (3 O)", "other_H_Å": 3.049, "Bader_charge_e": -0.48}], "atoms_within_3.5_Å_of_the_moving_H_xyz": "H 0.00 0.00 0.00; O 0.64 -0.29 -1.26; In -0.57 1.76 -0.21; Zn -1.04 -0.49 1.79; Zn 1.46 0.82 1.80; Zn 0.26 -2.20 -1.09; O 0.24 -2.34 0.93; Zn 2.65 -0.70 -0.85; O 2.65 -0.47 1.10; O 1.58 2.40 0.73; O -2.32 1.22 -1.41; H -1.64 -1.70 -1.94; O 0.26 0.18 3.12; O -2.94 0.01 1.45; Zn -1.87 -0.21 -2.74", "imaginary_wavenumber_cm⁻¹": 1388}, "end": {"hydrogen_is": "one H on metal and a hydroxyl", "hydrogen": [{"nearest_O_Å": 0.98, "next_O_Å": 2.81, "between_those_O_Å": 3.12, "nearest_O's_metals": "Zn at 1.98 Å (4 O), Zn at 2.24 Å (6 O), In at 2.25 Å (5 O)", "other_H_Å": 2.873, "Bader_charge_e": 0.5}, {"nearest_O_Å": 2.811, "its_metals": "Zn at 1.67 Å (3 O), Zn at 1.69 Å (3 O)", "other_H_Å": 2.873, "Bader_charge_e": -0.45}], "trapped_electrons": {"of_the_highest_filled_level": "In with 3 O has 19% (and gains 0.79 e), Zn with 3 O has 6% (and gains 0.09 e)", "closest_of_those_metals": "In–Zn at 2.80 Å, against 3.10 in the perfect film"}}, "end_over_the_start_eV": {"r²SCAN": 0.0, "HSE06": -0.09, "DD-PBE0": -0.08, "HISS": 0.09, "HSE06, relaxed": -0.12}, "barrier_eV": {"r²SCAN": 1.19, "HSE06": 1.2, "DD-PBE0": 1.22, "HISS": 1.42, "HSE06, relaxed": 1.17}, "barrier's_range_across_methods": {"eV": 0.25, "percent_of_their_mean": 20}, "zero-point_change_eV": -0.08, "rates": {"100 °C": {"prefactor_THz": 2800.0, "log10_of_the_rate_per_second": {"HSE06": -0.7, "DD-PBE0": -1.0, "HISS": -3.8, "HSE06, relaxed": -0.4}, "range_in_decades": 3.4, "H's_rate_over_D's": 5.5}, "250 °C": {"prefactor_THz": 670.0, "log10_of_the_rate_per_second": {"HSE06": 3.3, "DD-PBE0": 3.1, "HISS": 1.1, "HSE06, relaxed": 3.5}, "range_in_decades": 2.4, "H's_rate_over_D's": 2.4}, "400 °C": {"prefactor_THz": 420.0, "log10_of_the_rate_per_second": {"HSE06": 5.6, "DD-PBE0": 5.5, "HISS": 4.0, "HSE06, relaxed": 5.9}, "range_in_decades": 1.9, "H's_rate_over_D's": 1.9}}, "notes": ["At the saddle, in r²SCAN, the highest filled level lies over the conduction edge or within 0.3 eV of it, so in a larger cell the band may take its electrons.", "At the end, in r²SCAN, the highest filled level lies over the conduction edge or within 0.3 eV of it, so in a larger cell the band may take its electrons."]}, {"hop": "H moves among the metals", "saddles_on_the_way": 1, "H_moves_Å": [3.64, 0.09], "film's_change": {"furthest_move": "O by 0.48 Å"}, "saddle": {"its_unstable_mode_moves_most": "H", "hydrogen": [{"nearest_O_Å": 2.192, "its_metals": "Zn at 1.64 Å (3 O), Zn at 2.22 Å (3 O), In at 2.26 Å (5 O)", "other_H_Å": 4.199, "Bader_charge_e": -0.4}, {"nearest_O_Å": 2.74, "its_metals": "Zn at 1.72 Å (3 O), Zn at 1.74 Å (3 O), Zn at 1.95 Å (3 O)", "other_H_Å": 4.199, "Bader_charge_e": -0.48}], "atoms_within_3.5_Å_of_the_moving_H_xyz": "H 0.00 0.00 0.00; Zn -1.45 0.64 0.42; O 0.00 -1.74 -1.33; Zn 1.04 1.96 0.11; In 1.83 -1.32 -0.20; O -0.18 1.71 1.53; O 2.29 0.80 -0.69; Ga -1.56 -2.12 -0.41; O -2.39 -1.10 0.93; Zn 0.66 0.43 2.82; Zn -0.18 -0.82 -3.04; O 0.17 1.21 -2.99; O -3.20 1.19 -0.29; Zn 2.21 0.52 -2.61", "imaginary_wavenumber_cm⁻¹": 455}, "end": {"hydrogen_is": "two H on metals", "hydrogen": [{"nearest_O_Å": 2.408, "its_metals": "In at 1.77 Å (5 O), Zn at 1.78 Å (4 O)", "other_H_Å": 5.734, "Bader_charge_e": -0.38}, {"nearest_O_Å": 2.708, "its_metals": "Zn at 1.72 Å (3 O), Zn at 1.76 Å (3 O), Zn at 1.88 Å (3 O)", "other_H_Å": 5.734, "Bader_charge_e": -0.48}]}, "end_over_the_start_eV": {"r²SCAN": -0.18, "HSE06": -0.14, "DD-PBE0": -0.14, "HISS": -0.11, "HSE06, relaxed": -0.13}, "barrier_eV": {"r²SCAN": 1.41, "HSE06": 1.57, "DD-PBE0": 1.57, "HISS": 1.74, "HSE06, relaxed": 1.57}, "barrier's_range_across_methods": {"eV": 0.33, "percent_of_their_mean": 21}, "zero-point_change_eV": -0.06, "rates": {"100 °C": {"prefactor_THz": 47.0, "log10_of_the_rate_per_second": {"r²SCAN": -5.4, "HSE06": -7.5, "DD-PBE0": -7.6, "HISS": -9.9, "HSE06, relaxed": -7.5}, "range_in_decades": 4.5, "H's_rate_over_D's": 1.8}, "250 °C": {"prefactor_THz": 33.0, "log10_of_the_rate_per_second": {"r²SCAN": -0.1, "HSE06": -1.6, "DD-PBE0": -1.6, "HISS": -3.3, "HSE06, relaxed": -1.6}, "range_in_decades": 3.2, "H's_rate_over_D's": 1.6}, "400 °C": {"prefactor_THz": 28.0, "log10_of_the_rate_per_second": {"r²SCAN": 2.9, "HSE06": 1.7, "DD-PBE0": 1.7, "HISS": 0.4, "HSE06, relaxed": 1.7}, "range_in_decades": 2.5, "H's_rate_over_D's": 1.5}}}, {"hop": "from two H on metals to H₂", "saddles_on_the_way": 1, "H_moves_Å": [0.73, 2.87], "film's_change": {"furthest_move": "Zn by 0.43 Å"}, "saddle": {"its_unstable_mode_moves_most": "H", "hydrogen": [{"nearest_O_Å": 2.429, "its_metals": "Zn at 1.75 Å (3 O), In at 2.38 Å (5 O)", "other_H_Å": 1.063, "Bader_charge_e": -0.29}, {"nearest_O_Å": 2.526, "its_metals": "Zn at 1.92 Å (3 O), Zn at 1.98 Å (3 O), Zn at 2.22 Å (3 O)", "other_H_Å": 1.063, "Bader_charge_e": -0.17}], "atoms_within_3.5_Å_of_the_moving_H_xyz": "H 0.00 0.00 0.00; H 0.34 0.56 0.84; Zn 1.60 -0.93 -0.52; Zn -1.28 -1.34 -0.68; Zn -0.36 0.75 -2.06; O -0.80 2.27 -0.77; O 2.19 1.11 -0.64; Zn 0.27 0.53 2.59; Zn -2.25 1.41 0.37; O 1.85 -1.43 1.44; O -0.62 -2.71 0.56; O -1.63 1.05 2.18; In 1.08 2.72 0.21; O -2.93 -0.31 -0.25; Ga 0.33 -2.28 2.08", "imaginary_wavenumber_cm⁻¹": 935}, "end": {"hydrogen_is": "H₂", "hydrogen": [{"nearest_O_Å": 2.185, "its_metals": "Zn at 2.12 Å (3 O)", "other_H_Å": 0.76, "Bader_charge_e": 0.02}, {"nearest_O_Å": 2.086, "its_metals": "Zn at 1.97 Å (3 O), In at 2.36 Å (5 O)", "other_H_Å": 0.76, "Bader_charge_e": -0.04}], "trapped_electrons": {"of_the_highest_filled_level": "Zn with 3 O has 14% (and gains 0.42 e), Zn with 3 O has 13% (and gains 0.37 e), Zn with 3 O has 13% (and gains 0.39 e)", "closest_of_those_metals": "Zn–Zn at 2.56 Å, against 3.13 in the perfect film"}}, "end_over_the_start_eV": {"r²SCAN": 1.02, "HSE06": 1.08, "DD-PBE0": 1.09, "HISS": 1.27, "HSE06, relaxed": 1.05}, "barrier_eV": {"r²SCAN": 1.62, "HSE06": 1.76, "DD-PBE0": 1.78, "HISS": 2.05, "HSE06, relaxed": 1.75}, "barrier's_range_across_methods": {"eV": 0.44, "percent_of_their_mean": 24}, "zero-point_change_eV": -0.11, "rates": {"100 °C": {"prefactor_THz": 650.0, "log10_of_the_rate_per_second": {"r²SCAN": -7.0, "HSE06": -8.9, "DD-PBE0": -9.3, "HISS": -12.9, "HSE06, relaxed": -8.9}, "range_in_decades": 5.9, "H's_rate_over_D's": 3.1}, "250 °C": {"prefactor_THz": 250.0, "log10_of_the_rate_per_second": {"r²SCAN": -1.2, "HSE06": -2.5, "DD-PBE0": -2.8, "HISS": -5.4, "HSE06, relaxed": -2.5}, "range_in_decades": 4.2, "H's_rate_over_D's": 2.1}, "400 °C": {"prefactor_THz": 170.0, "log10_of_the_rate_per_second": {"r²SCAN": 2.1, "HSE06": 1.1, "DD-PBE0": 0.9, "HISS": -1.2, "HSE06, relaxed": 1.1}, "range_in_decades": 3.3, "H's_rate_over_D's": 1.8}}}]}], "note_on_the_runs": "A run of rough relaxations has up to four, with the time of all and the steps of the longest.", "run_times": ["rough r²SCAN relaxations of a search, in our DFT code, 16 runs (163 atoms): 209 to 523 s each on 8 vCPUs (AMD EPYC, Intel Xeon).", "rough r²SCAN bands, with their saddles and descents, in our DFT code, 25 runs (163 atoms): 147 to 2,439 s each on 8 vCPUs (AMD EPYC, Intel Xeon).", "r²SCAN saddle search and single point, in our DFT code, 4 runs (163 atoms): 250 to 433 s each on 8 vCPUs (AMD EPYC).", "single points in HSE06, DD-PBE0, HISS, with the search for lower states, in our DFT code, 4 runs (163 atoms): 620 to 2,748 s each on 16 vCPUs (AMD EPYC).", "HSE06 saddle search and single point, in our DFT code, 2 runs (163 atoms): 622 to 1,219 s each on 16 vCPUs (AMD EPYC, Intel Xeon).", "r²SCAN relaxation and single point, in our DFT code, 3 runs (163 atoms): 148 to 240 s each on 8 vCPUs (AMD EPYC).", "HSE06 relaxation and single point, in our DFT code, 2 runs (163 atoms): 453 to 1,260 s each on 16 vCPUs (AMD EPYC, Intel Xeon).", "the whole cell's rough r²SCAN force constants, by finite differences, in our DFT code, 4 runs (163 atoms): 9,624 to 13,633 s each on 4 vCPUs (AMD EPYC).", "HSE06 relaxation and single point, in our DFT code (163 atoms): 23 s on one H100.", "single points in HSE06, DD-PBE0, HISS, with the search for lower states, in our DFT code, 2 runs (163 atoms): 42 to 100 s each on one H100.", "HSE06 saddle search and single point, in our DFT code (163 atoms): 31 s on one H100."]}